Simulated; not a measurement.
{"film": "amorphous InGaZnO₄ (cooled at 3 K/ps)", "defect": "one added O", "series": "Added O atoms in amorphous InGaZnO₄ (cooled at 3 K/ps), from site to site", "method": "Plane-wave PAW DFT in our DFT code, at the one k-point (¼, ¼, ¼) and at the film's own fixed lattice. r²SCAN found the structures, with the middle of a smooth cutoff at 330 eV in the searches and then at 540 eV. HSE06, DD-PBE0 and HISS are single points at those structures, at 510 eV. DD-PBE0 has 1/ε∞ = 0.275 of exact exchange, by the film's calculated ε∞, and HISS is a double range-separated hybrid. An even number of electrons was relaxed without spin, and then tested for a lower magnetic state in r²SCAN, but in the hybrids only at a peroxide's saddles with a narrow gap. \"HSE06, relaxed\" is no single point, but has each structure converged again in HSE06. At each charge DFT relaxed starting structures about the site. Where a first round of those gave a form of the wanted sort, with an even number of electrons, a learned potential proposed more. The lowest form of that sort was taken, which needn't be the lowest in the cell. Where hops were searched, it then settled, step by step, into any lower minimum that it reaches with its charge kept, either over less than 0.2 eV or, if that minimum is no hop away, by a way no higher than its lowest hop. The film wasn't annealed about it. At −2 the added O is an oxide ion like the rest, and is taken to be the one that is left over when all O are matched to the perfect film's sites by the least movement. At 0 two O are bonded, as a peroxide. The first starts lay within about 3.5 Å of the chosen O, and were followed wherever they relaxed to. The charge −1, which has one hole within 4.2 Å of the added O, was searched from their forms. A single hole counts as trapped if two atoms have at least 0.45 of its spin in r²SCAN, by Hirshfeld's moments. r²SCAN tends to spread a hole, and to distort the film too little about it. It may find none where a hybrid would, and the hybrids' single points may bind one too weakly. That, or a missed form, would make the correlation energy U too low. So a hole was also relaxed in HSE06 directly, with the metals pushed back from one O near the defect, and the spin set there. It began from r²SCAN's lowest minimum, or from the form with no hole, and r²SCAN's starts may include its result. In \"HSE06, relaxed\", levels and comparisons between sites take the lower of the two forms, unless that hole went over 4.2 Å away. Where it's over 0.1 eV the lower, those comparisons leave out the other methods' values that involve this charge, as a film's means always do. They leave out those values in every method where HSE06's hole didn't stay at the defect, and r²SCAN's lies over 0.2 eV above one that spread or went elsewhere. A hop moves the defect by over 1.5 Å, or changes which anions are bonded to each other. It keeps its charge all the way, and in r²SCAN has a barrier back of at least 0.15 eV. Ways on which the charge leaves for a band weren't aimed at, and don't count. An oxide ion often moves by pushing on the next, so any O within 3 Å of it may make that move. But where the spare's own place moves no more than 1.5 Å, it's called a rearrangement, and isn't ranked among the ion's hops. A peroxide's paths were searched without spin, so a lower one on which its two holes part would be missed. A hop's barrier is r²SCAN's highest saddle over the start, with no zero-point energy or correction for images. Where it has several, those within 0.1 eV of that one were tested too, and some lower ones, as where its prefactor is large. So was every saddle at which a peroxide's bond is over 1.6 Å long, or shared with a third O, as the hybrids raise those. Its rate adds the waiting time over any of them that lengthens the wait by a quarter or more in some method. An untested one may still be the slowest. A rate is along that one way, and counts no time in any minimum but the start. A hop's end may fall further. A single hop may be undone, so these aren't the activation energies of diffusion. Climbing-image nudged elastic bands (NEBs) ran towards the likeliest neighbouring minima. A saddle was sought at each hump, and any that converged was relaxed down both sides, until saddles, or NEBs with no hump, joined the two ends, or a few rounds had run. The lowest hops found are given, with each sort of end in turn. Rates are from harmonic transition-state theory with quantum modes and no thermal expansion, times Skodje and Truhlar's tunnelling factor for a parabolic barrier. A prefactor is one saddle's rate divided by exp(−barrier/kT), so it includes the zero-point energy, which the barrier leaves out. Every method's rate has r²SCAN's prefactor, in which any other mode within 15 cm⁻¹ of zero counts as 15. The modes are the whole cell's, at the lower cutoff. Structures and charges are r²SCAN's. A way that was still unjoined after a few rounds of NEBs was dropped, unless those put it under every joined hop, in which case more were run. In, Ga and Zn count as bonded to O, F or N within 2.65, 2.35 and 2.5 Å, and to Cl within 0.35 more. Two anions are bonded within 2.1 Å, or 2.3 with Cl. A metal's count of O leaves out an added O₂. Its bond to O is broken or made if it passes that length by 0.15 Å on both sides.", "film's_making": "The film is modelled by 8 cubic, periodic and stoichiometric cells of 168 atoms, with no surface and no hydrogen of their own. A learned potential cooled each from a melt, at 3 K/ps from 1,900 to 700 K, at no pressure. r²SCAN relaxed the cells to zero pressure, though a cube keeps a shear stress of about 1 GPa, and aged them: it put a vacancy (neutral, and +2) or a proton at each O, or a hydride beside each metal atom, relaxed, undid that and relaxed again, and kept any form that was over 0.04 eV lower with no O–O or metal–metal bond. A wider search can still find lower ones. A sputtered or ALD film isn't made so, and its structure may differ.", "known_errors": "At 14 sites of seven such defects in two compositions, r²SCAN's search was repeated with about twice the starts and paths. Two, of F and Cl in an O's place, found lower starts and hadn't ended. Of the others' 14 lowest barriers, eight stayed within 0.05 eV, and six fell, by 3 to 23%, so a lower hop is often missed. Converged again in cells four times as large, in r²SCAN at the lower cutoff, 13 barriers moved by 0.06 eV (root mean square; 4% of their mean), and one of them by about 20%. Another, which moves 26 atoms, didn't converge there. At the same structures, 94 r²SCAN barriers, none of them O₂'s, differed in VASP by 0.05 eV (root mean square; 4% of their mean), and the oxide ion's by 9%. Against the RPA at the same structures, 131 barriers of F, Cl, N₂ and the oxide ion differed by 8% in r²SCAN, 4% in HSE06, 5% in DD-PBE0 and 14% in HISS (root mean squares, over their mean of 1.3 eV). But 31 of a peroxide were on average 5% under the RPA's in r²SCAN, and 28% over it in HSE06, 33% in DD-PBE0 and 55% in HISS. These defects' prefactors weren't tested, and nor was the harmonic approximation.", "lab_check": "We know of no measured barrier or rate that is surely this defect's, so these values are unchecked.", "cell": {"atoms": "In24 Ga24 Zn24 O96", "side_Å": 12.95, "film's_density_g/cm³": 5.88}, "site": "cell 2, site 154, an O that was chosen at random, apart from its cell's others", "charges": [{"charge": "−2", "start": {"it_is": "an oxide ion", "its_anions": [{"atom": "O", "its_metals_(and_how_many_O_each_has)": "Ga at 1.88 Å (5 O), Ga at 1.94 Å (5 O), Zn at 2.02 Å (5 O), Zn at 2.32 Å (5 O)", "Bader_charge_e": -1.31}]}, "search": "64 relaxations at neighbouring places, 27 NEBs and 23 saddles, some of which may be the same", "hops": [{"hop": "the spare oxide ion moves on", "the_spare's_place_moves,_whichever_O_takes_it,_by_Å": 4.24, "saddles_on_the_way": 1, "film's_change": {"furthest_move": "O by 1.84 Å", "move_over_0.5_Å": "7 O, 1 In, 2 Zn and 1 Ga", "bonds_broken": "1 In–O, 1 Ga–O and 4 Zn–O", "bonds_made": "3 In–O, 1 Ga–O and 4 Zn–O"}, "saddle": {"its_unstable_mode_moves_most": "O", "moving_O's_metals": "Ga at 1.80 Å (4 O), In at 2.24 Å (6 O)", "atoms_within_3.5_Å_of_the_moving_O_xyz": "O 0.00 0.00 0.00; Ga -0.76 -0.47 -1.56; In 0.90 1.85 -0.88; Ga 0.43 -2.42 0.93; O -0.72 1.25 -2.27; O 2.09 -1.86 0.46; O -0.93 -1.82 1.99; O 1.98 1.86 1.04; O -2.31 -1.44 -1.09; O 2.19 0.55 -1.97; O -0.50 2.93 0.44; Ga 0.49 2.45 1.93; O -0.05 -1.91 -2.54; Zn 2.73 -1.14 -1.18; Zn -0.28 -0.52 3.18; In -2.75 -1.59 1.05; In -2.44 2.27 0.78; O -0.35 1.42 3.11", "imaginary_wavenumber_cm⁻¹": 90}, "end": {"it_is": "an oxide ion", "its_anions": [{"atom": "O", "its_metals_(and_how_many_O_each_has)": "Ga at 1.86 Å (4 O), In at 2.19 Å (5 O), In at 2.26 Å (6 O)", "Bader_charge_e": -1.28}]}, "end_over_the_start_eV": {"r²SCAN": 0.19, "HSE06": 0.38, "DD-PBE0": 0.4, "HISS": 0.47, "HSE06, relaxed": 0.39}, "barrier_eV": {"r²SCAN": 0.88, "HSE06": 1.02, "DD-PBE0": 1.04, "HISS": 1.08, "HSE06, relaxed": 1.02}, "barrier's_range_across_methods": {"eV": 0.2, "percent_of_their_mean": 20}, "zero-point_change_eV": -0.03, "rates": {"100 °C": {"prefactor_THz": 93.0, "log10_of_the_rate_per_second": {"r²SCAN": 2.1, "HSE06": 0.2, "DD-PBE0": -0.1, "HISS": -0.6, "HSE06, relaxed": 0.1}, "range_in_decades": 2.7}, "250 °C": {"prefactor_THz": 89.0, "log10_of_the_rate_per_second": {"r²SCAN": 5.5, "HSE06": 4.1, "DD-PBE0": 3.9, "HISS": 3.6, "HSE06, relaxed": 4.1}, "range_in_decades": 1.9}, "400 °C": {"prefactor_THz": 88.0, "log10_of_the_rate_per_second": {"r²SCAN": 7.4, "HSE06": 6.3, "DD-PBE0": 6.2, "HISS": 5.9, "HSE06, relaxed": 6.3}, "range_in_decades": 1.5}}}, {"hop": "the spare oxide ion moves on", "the_spare's_place_moves,_whichever_O_takes_it,_by_Å": 1.6, "saddles_on_the_way": 3, "film's_change": {"furthest_move": "O by 1.60 Å", "move_over_0.5_Å": "6 O, 2 Zn, 1 In and 1 Ga", "bonds_broken": "1 In–O, 3 Ga–O and 4 Zn–O", "bonds_made": "2 In–O, 2 Ga–O and 3 Zn–O"}, "saddle": {"its_unstable_mode_moves_most": "O", "moving_O's_metals": "In at 2.15 Å (5 O), In at 2.20 Å (5 O)", "atoms_within_3.5_Å_of_the_moving_O_xyz": "O 0.00 0.00 0.00; In -1.19 -1.72 -0.48; In 0.30 1.82 1.20; Zn -0.84 1.39 -1.93; Ga 0.21 -1.26 2.20; O -1.28 2.38 -0.21; Zn -2.52 1.10 0.50; O 0.02 0.52 2.79; O -2.78 -0.78 0.49; O -0.45 -2.66 1.18; O 1.10 0.85 -2.62; O -0.87 -1.29 -2.53; Ga 0.93 -1.01 -2.69; Ga 2.17 1.70 -1.31; O 1.71 -2.16 -1.48; O 2.05 -1.43 1.92; O 1.64 2.82 0.00; O 3.26 0.46 -0.58", "imaginary_wavenumber_cm⁻¹": 165}, "end": {"it_is": "an oxide ion", "its_anions": [{"atom": "O", "its_metals_(and_how_many_O_each_has)": "Zn at 1.92 Å (4 O), Zn at 2.00 Å (4 O), Zn at 2.12 Å (5 O), In at 2.22 Å (5 O)", "Bader_charge_e": -1.27}]}, "end_over_the_start_eV": {"r²SCAN": 0.71, "HSE06": 0.72, "DD-PBE0": 0.71, "HISS": 0.6, "HSE06, relaxed": 0.73}, "barrier_eV": {"r²SCAN": 1.01, "HSE06": 1.04, "DD-PBE0": 1.03, "HISS": 0.93, "HSE06, relaxed": 1.05}, "barrier's_range_across_methods": {"eV": 0.12, "percent_of_their_mean": 12}, "zero-point_change_eV": 0.02, "rates": {"100 °C": {"prefactor_THz": 6.6, "log10_of_the_rate_per_second": {"r²SCAN": -0.8, "HSE06": -1.3, "DD-PBE0": -1.1, "HISS": 0.3, "HSE06, relaxed": -1.4}, "range_in_decades": 1.6}, "250 °C": {"prefactor_THz": 8.1, "log10_of_the_rate_per_second": {"r²SCAN": 3.2, "HSE06": 2.8, "DD-PBE0": 3.0, "HISS": 4.0, "HSE06, relaxed": 2.8}, "range_in_decades": 1.2}, "400 °C": {"prefactor_THz": 8.9, "log10_of_the_rate_per_second": {"r²SCAN": 5.4, "HSE06": 5.1, "DD-PBE0": 5.2, "HISS": 6.0, "HSE06, relaxed": 5.1}, "range_in_decades": 0.9}}}], "notes": ["While its hops were searched, it settled 0.61 eV under the first search's lowest form, in r²SCAN, and they start from there.", "r²SCAN's search also met a minimum 0.17 eV under the start, with the defect 4.8 Å away and 18 of the atoms moved by over 0.5 Å. That may be a gain of the film's own."]}, {"charge": "0", "start": {"it_is": "a peroxide ion", "bonds": ["O–O at 1.482 Å"], "its_anions": [{"atom": "O", "its_metals_(and_how_many_O_each_has)": "Ga at 2.02 Å (5 O), In at 2.22 Å (5 O)", "Bader_charge_e": -0.68}, {"atom": "O", "its_metals_(and_how_many_O_each_has)": "In at 2.16 Å (6 O), In at 2.24 Å (6 O)", "Bader_charge_e": -0.72}]}, "search": "36 relaxations at neighbouring places, 15 NEBs and 18 saddles, some of which may be the same", "hops": [{"hop": "the O–O bond passes to another pair of O", "saddles_on_the_way": 1, "film's_change": {"furthest_move": "O by 1.50 Å", "move_over_0.5_Å": "3 O and 1 Ga", "bonds_broken": "2 In–O and 3 Ga–O", "bonds_made": "2 In–O and 1 Ga–O"}, "saddle": {"its_unstable_mode_moves_most": "O", "bonds": ["O–O at 2.070 Å", "O–O at 1.848 Å"], "its_anions": [{"atom": "O", "its_metals_(and_how_many_O_each_has)": "Ga at 2.18 Å (5 O), In at 2.24 Å (5 O), In at 2.62 Å (6 O)", "Bader_charge_e": -0.68}, {"atom": "O", "its_metals_(and_how_many_O_each_has)": "Zn at 1.89 Å (4 O), Zn at 1.92 Å (5 O), In at 2.31 Å (6 O)", "Bader_charge_e": -1.1}, {"atom": "O", "its_metals_(and_how_many_O_each_has)": "Ga at 1.96 Å (5 O), In at 2.20 Å (6 O), In at 2.29 Å (6 O)", "Bader_charge_e": -1.0}], "moving_O's_metals": "Ga at 2.18 Å (5 O), In at 2.24 Å (5 O), In at 2.62 Å (6 O)", "atoms_within_3.5_Å_of_the_moving_O_xyz": "O 0.00 0.00 0.00; O 1.18 -0.84 1.15; O -1.59 0.79 -1.07; Ga -0.67 -1.12 1.75; In 0.33 1.87 1.19; In -1.90 -1.50 -1.02; O -0.84 0.68 2.40; O -1.03 -2.50 0.57; O 2.62 0.60 -1.16; Ga 1.42 1.81 -1.81; In 2.54 -1.45 -0.47; O 1.12 -2.04 -2.01; O 0.94 2.92 -0.47; Zn -3.04 1.16 0.08; O -3.19 -0.75 0.44; O 0.48 0.90 -3.18; Ga 0.36 -0.96 -3.28", "imaginary_wavenumber_cm⁻¹": 304}, "end": {"it_is": "a peroxide ion", "bonds": ["O–O at 1.501 Å"], "its_anions": [{"atom": "O", "its_metals_(and_how_many_O_each_has)": "Zn at 1.94 Å (4 O), Zn at 1.98 Å (5 O)", "Bader_charge_e": -0.74}, {"atom": "O", "its_metals_(and_how_many_O_each_has)": "In at 2.36 Å (5 O), In at 2.41 Å (5 O)", "Bader_charge_e": -0.7}]}, "end_over_the_start_eV": {"r²SCAN": -0.88, "HSE06": -0.91, "DD-PBE0": -0.92, "HISS": -1.0, "HSE06, relaxed": -0.9}, "barrier_eV": {"r²SCAN": 0.39, "HSE06": 0.76, "DD-PBE0": 0.8, "HISS": 0.99, "HSE06, relaxed": 0.78}, "barrier's_range_across_methods": {"eV": 0.59, "percent_of_their_mean": 80}, "zero-point_change_eV": -0.04, "rates": {"100 °C": {"prefactor_THz": 27.0, "log10_of_the_rate_per_second": {"r²SCAN": 8.1, "HSE06": 3.2, "DD-PBE0": 2.6, "HISS": 0.1, "HSE06, relaxed": 3.0}, "range_in_decades": 8.0}, "250 °C": {"prefactor_THz": 24.0, "log10_of_the_rate_per_second": {"r²SCAN": 9.6, "HSE06": 6.1, "DD-PBE0": 5.6, "HISS": 3.9, "HSE06, relaxed": 5.9}, "range_in_decades": 5.7}, "400 °C": {"prefactor_THz": 23.0, "log10_of_the_rate_per_second": {"r²SCAN": 10.4, "HSE06": 7.7, "DD-PBE0": 7.3, "HISS": 6.0, "HSE06, relaxed": 7.6}, "range_in_decades": 4.4}}}], "barriers_of_the_other_hops_that_were_found,_in_r²SCAN_at_the_lower_cutoff_eV": [1.03, 1.28, 1.36, 1.49], "notes": ["r²SCAN's search also met a minimum 0.88 eV under the start, with the defect 2.9 Å away and 4 of the atoms moved by over 0.5 Å.", "In r²SCAN, HSE06, DD-PBE0, HISS and relaxed HSE06, another charge's lowest form lies under the top of every hop that was found, so it may sooner change its charge in a film that has free electrons. Doing so in place may take more."]}], "note_on_the_runs": "A run of rough relaxations has up to four, with the time of all and the steps of the longest.", "run_times": ["rough r²SCAN relaxations of a search, in our DFT code, 27 runs (169 atoms): 202 to 3,896 s each on 4 vCPUs (AMD EPYC, AMD EPYC 9755, Intel Xeon).", "rough r²SCAN bands, with their saddles and descents, in our DFT code, 42 runs (169 atoms): 302 to 5,979 s each on 4 vCPUs (AMD EPYC, AMD EPYC 9755, Intel Xeon).", "r²SCAN saddle search and single point, in our DFT code, 3 runs (169 atoms): 284 to 406 s each on 8 vCPUs (AMD EPYC, AMD EPYC 9755).", "single points in HSE06, DD-PBE0, HISS, with the search for lower states, in our DFT code, 6 runs (169 atoms): 39 to 73 s each on one H100.", "HSE06 saddle search and single point, in our DFT code, 3 runs (169 atoms): 31 to 39 s each on one H100.", "r²SCAN relaxation and single point, in our DFT code, 3 runs (169 atoms): 194 to 219 s each on 8 vCPUs (AMD EPYC).", "HSE06 relaxation and single point, in our DFT code, 3 runs (169 atoms): 24 to 40 s each on one H100.", "the whole cell's rough r²SCAN force constants, by finite differences, in our DFT code, 5 runs (169 atoms): 188 to 213 s each on one H100."]}